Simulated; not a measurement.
{"property": "nucleation of a metal on a surface: a small cluster, flat against heaped", "metal": "Nb", "atoms": 3, "substrate": "bare cubic TaN(100), distorted", "series": ["Nb clusters on bare cubic TaN(100), distorted, by the number of atoms", "Clusters of 3 atoms on bare cubic TaN(100), distorted, by the metal", "Clusters of 3 Nb atoms, by the substrate"], "slab": "The slab was cut from the bulk crystal, with 3 atomic layers. The lowest is held at the bulk's places. Its cell has 96 atoms. Real cubic TaN has vacancies. This perfect, thin slab distorts, which in r²SCAN+rVV10 lifts one top N in four and lowers the energy by about 0.17 eV for each top Ta. That pattern is this cell's, not a measured one, and another functional or an adsorbate can change it. ", "method": "Plane-wave PAW DFT, with a dipole correction, a 3×3 k-mesh and 0.15 eV of Gaussian smearing, from which the energies are extrapolated to none. PBEsol (cutoff 510 eV) chose the structures. r²SCAN+rVV10 (510 eV) and RPBE (510 eV) relaxed those again wherever they give a value, with no wider search. All are on r²SCAN+rVV10's lattice. In the DFT code each final energy had a search for lower electronic states with collinear spins, which doesn't try every magnetic order. There is no spin–orbit, zero-point or thermal term, and no vibrations were calculated. The free atom is in each method's lowest state, which needn't be the real atom's.", "search": "The learned potentials PET-MAD-S v1.6.0 and PET-OMat-S v1.0.0 (with D3) and a third one relaxed 370 random, grown and altered starts, and any that split or came within 4.3 Å of its periodic image was dropped. PBEsol at 450 eV on a 2×2 k-mesh shifted off Γ began to relax 13 of their low structures, and went on with 6, of which 2 had the full settings. A potential also chose some of the relaxations' steps, but every structure here ends on DFT's own forces (at most 0.06 eV/Å, or 0.08 in the other relaxed methods).", "definitions": "A cluster is heaped if an atom sits on top of others, or stands over 1.2 Å above one and clearly further from the slab, so an upright one counts. Any other is called flat, and can be tilted, puckered or even three-dimensional. Either may be a saddle. One under which a bond of the slab has parted counts apart, as reacted. Reactions, alloying and defects weren't searched for. But for their difference, the energies are of the lower of flat and heaped, and a positive binding is a gain.", "known_errors": "This method missed our own marks against measurements. In r²SCAN+rVV10, dimers' binding on metals had a median error of 47% (0.09 eV; always guessing the measured median gives 34%), too strong in 6 of 14, with the right sign in 10 of 11 changes over 0.1 eV. Lone atoms' binding, nearly all on metals, had a median error of 26% (0.53 eV; always guessing the measured median gives 15%), too strong in 21 of 26, with the right sign in 48 of 62 changes over 0.1 eV. Whether the flat cluster of six is the lower gave the observed wetting in 50 of 59 pairs, and wrongly said 'wets' in 9 and 'does not wet' in 0, while guessing that metals alone are wetted gets 50. No nitride, silica or passivated face was among these. A search of twice the effort from another seed, on 25 random pairs of this sort, ended over 0.1 eV lower for 8 of 129 structures and as much higher for 1 (by at most 1.2 eV, or 11% of that one's binding against free atoms). It found 6 forms that the first hadn't, and missed 3. With a denser mesh (and a metal one layer thicker) or a wider sheet, the binding per atom of 12 clusters of four against free atoms moved by at most 0.09 eV (2%). Heaped less flat moved by at most 0.11 eV (10% of its mean size), but for one case whose new search missed the lowest heap, by 2.0 eV.", "doubts": ["Some of these results are doubtful; see the notes after them."], "energies_eV": {"binding per atom, against lone adatoms": {"PBEsol": 1.22, "r²SCAN+rVV10": 1.1, "RPBE": 1.1}, "binding of the last atom, against a lone adatom": {"PBEsol": 1.64, "r²SCAN+rVV10": 1.54, "RPBE": 1.51}, "energy per atom over the bulk metal": {"PBEsol": 1.51, "r²SCAN+rVV10": 1.54, "RPBE": 1.56}, "binding per atom, against free atoms": {"PBEsol": 6.2, "r²SCAN+rVV10": 5.22, "RPBE": 4.83}}, "agreement_on_the_sign": {"binding per atom, against lone adatoms": "all 3 methods agree"}, "forms_not_found": {"heaped": "Of the heaped structures that PBEsol followed, 1 became flat."}, "reacted_over_the_lowest_intact_in_PBEsol_eV": -0.19, "structures_in_PBEsol": {"surface_cell_ang": [[12.41, 0.0], [0.0, 12.41]], "flat": {"shape": "planar", "raised_atoms": 0, "distances_between_neighbours_ang": [2.55, 2.58], "each_atom's_nearest_in_the_slab_ang": ["N 2.03", "N 2.01", "N 2.04"], "heights_over_the_clean_slab's_highest_atom_but_H_ang": [1.64, 1.6, 1.64], "largest_move_of_a_slab_atom_but_H_ang": 0.36, "bader_charge_e": 0.86, "atoms'_Hirshfeld_moments_muB": [0.0, 0.0, 0.0], "moment_of_the_cell_muB": 0.0, "work_function_eV": 3.31, "binding_within_the_cluster_lifted_off_and_frozen_eV": 7.0, "binding_of_that_frozen_cluster_to_the_slab_eV": 11.59, "distance_to_its_periodic_image_ang": 9.8, "atoms_from_its_middle_ang": ["Nb 0.85 1.74 0.01", "Nb 0.86 -0.80 -0.03", "Nb -1.71 -0.94 0.02"], "nearest_slab_atoms_ang": ["N 1.05 -1.01 -2.02", "N 1.04 2.10 -1.98", "N -2.10 -1.02 -1.99", "Ta -0.73 0.73 -1.90", "Ta -0.60 -2.69 -1.86", "Ta 2.75 0.61 -1.90", "Ta -0.59 3.73 -1.98", "Ta -3.66 0.62 -2.00", "Ta -3.65 -2.64 -1.98", "Ta 2.69 -2.65 -2.00", "Ta 2.70 3.63 -1.98"]}, "reacted": {"shape": "planar", "distances_between_neighbours_ang": [2.52, 2.55, 3.23], "each_atom's_nearest_in_the_slab_ang": ["N 2.03", "N 2.06", "N 1.96"], "heights_over_the_clean_slab's_highest_atom_but_H_ang": [1.66, 1.69, 1.9], "slab_bonds_parted": {"N–Ta": 2}, "largest_move_of_a_slab_atom_but_H_ang": 1.2, "bader_charge_e": 0.98, "atoms'_Hirshfeld_moments_muB": [0.0, 0.0, 0.0], "moment_of_the_cell_muB": 0.0, "work_function_eV": 3.36, "distance_to_its_periodic_image_ang": 9.9, "atoms_from_its_middle_ang": ["Nb -1.02 -0.80 -0.09", "Nb 1.50 -0.88 -0.06", "Nb -0.47 1.68 0.15"], "nearest_slab_atoms_ang": ["N -1.71 2.84 -0.83", "N -1.26 -0.86 -2.11", "N 1.95 -0.87 -2.07", "Ta 0.49 0.76 -2.15", "Ta 0.38 -2.54 -1.98", "Ta -2.50 1.03 -1.84", "Ta 0.07 3.67 -1.97", "Ta -2.88 -2.44 -2.13", "Ta 3.54 -2.47 -2.08", "N 1.94 2.35 -2.05", "Ta 3.56 0.80 -2.11"]}}, "lone_adatom": {"binding_against_the_free_atom_eV": {"PBEsol": 4.98, "r²SCAN+rVV10": 4.11, "RPBE": 3.73}, "in_PBEsol": {"each_atom's_nearest_in_the_slab_ang": ["N 1.97"], "heights_over_the_clean_slab's_highest_atom_but_H_ang": [1.52], "largest_move_of_a_slab_atom_but_H_ang": 0.25, "bader_charge_e": 0.3, "atoms'_Hirshfeld_moments_muB": [0.0], "moment_of_the_cell_muB": 0.0, "work_function_eV": 3.21}}, "free_atom's_unpaired_electrons": {"PBEsol": 5.0, "r²SCAN+rVV10": 5.0, "RPBE": 5.0}, "bulk_metal_cohesive_energy_eV": {"PBEsol": 7.7, "r²SCAN+rVV10": 6.76, "RPBE": 6.39}, "clean_slab_in_PBEsol": {"work_function_eV": 3.39}, "other_runs": "Those of the lone adatom, the clean slab and the other references are in this pair's record of two atoms, and each smaller cluster's in its own.", "notes_on_the_results": {"doubts": ["With 1 and 3 Nb a reacted structure lies lower in PBEsol, so the intact ones that the energies use are only metastable.", "The program questioned the state or energy of the flat cluster of 2 in r²SCAN+rVV10 (unconfirmed_state) and the free atom in PBEsol (fractionally_occupied_shell).", "The clean slab is magnetic in r²SCAN+rVV10, which may be an artefact, and the energies there include whatever of that magnetism the metal quenches."]}, "run_times": ["relaxations with a learned potential, and not DFT, 3 runs (99 atoms): 1 to 19 s each on one shared H100.", "search for a cluster's structures on the learned potential PET-MAD-S v1.6.0 (99 atoms): 573 s on 8 vCPUs (AMD EPYC).", "search for a cluster's structures on the learned potential PET-OMat-S v1.0.0 (99 atoms): 425 s on 8 vCPUs (AMD EPYC).", "PBEsol points of a first look at a cluster, in the DFT code, 5 runs (99 atoms): 136 to 240 s each on 8 vCPUs (AMD EPYC, AMD EPYC 9755, Intel Xeon).", "PBEsol points of a first look at a cluster (first steps chosen on PET-MAD-S v1.6.0, corrected to them), in the DFT code, 4 runs (99 atoms): 163 to 294 s each on 8 vCPUs (AMD EPYC, AMD EPYC 9755, Intel Xeon).", "PBEsol points of a first look at a cluster (first steps chosen on PET-OMat-S v1.0.0, corrected to them), in the DFT code, 4 runs (99 atoms): 160 to 222 s each on 8 vCPUs (AMD EPYC, AMD EPYC 9755, Intel Xeon).", "PBEsol points that relax a cluster, in the DFT code, 3 runs (99 atoms): 177 to 316 s each on 8 vCPUs (AMD EPYC).", "PBEsol points that relax a cluster (first steps chosen on PET-MAD-S v1.6.0, corrected to them), in the DFT code (99 atoms): 353 s on 8 vCPUs (Intel Xeon).", "PBEsol points that relax a cluster (first steps chosen on PET-OMat-S v1.0.0, corrected to them), in the DFT code, 2 runs (99 atoms): 293 to 628 s each on 8 vCPUs (AMD EPYC).", "PBEsol points that relax a cluster, with the search for lower states (first steps chosen on PET-OMat-S v1.0.0, corrected to them), in the DFT code (99 atoms): 711 s on 32 vCPUs (AMD EPYC).", "PBEsol points that relax a cluster, with the search for lower states, in the DFT code (99 atoms): 766 s on 32 vCPUs (AMD EPYC).", "r²SCAN+rVV10 points that relax a cluster, with the search for lower states (first steps chosen on PET-OMat-S v1.0.0, corrected to them), in the DFT code (99 atoms): 2,615 s on 32 vCPUs (Intel Xeon).", "RPBE points that relax a cluster, with the search for lower states (first steps chosen on PET-OMat-S v1.0.0, corrected to them), in the DFT code (99 atoms): 1,548 s on 32 vCPUs (Intel Xeon).", "PBEsol single points of a cluster lifted off its slab, with the search for lower states, in the DFT code (3 atoms): 29 s on 8 vCPUs (AMD EPYC)."]}